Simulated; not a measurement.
{"material": "P-3m1 Ta₂C(01-11) on R-3m AgScO₂(0001)", "family": "metals on semiconductors and insulators", "design": {"substrate": "AgScO2", "film": "Ta2C", "fit": 1}, "method": "One abrupt interface between two stoichiometric slabs in vacuum, at 0 K, with the film strained to the substrate. Indices are on the axes of each space group's standard setting. Each crystal was relaxed beforehand in r²SCAN+rVV10 in VASP. The learned potential PET-MAD ranked its faces and endings, and with D3 chose the arrangement, and but for magnetic metals and some other magnets set the film's thinning and inner displacements and each slab's far face, which DFT holds as they are. r²SCAN+rVV10 in our DFT code (PAW, 480 eV, dipole correction) relaxed up to 6 Å on each side of the interface, and the same atoms of each slab alone, for up to three pairs of endings. The values are those of the pair with the highest work of separation less the cost of its two cuts, which is the potential's less what the bare slabs gain in DFT. Band edges are those of the unstrained bulk crystals in HSE06, plus any spin–orbit shift from r²SCAN in VASP, lined up by the atoms' potentials in each slab's middle, and followed to the interface along any field there.", "check_against_measurements": {"summary": "The barriers were compared with published measurements on 249 pairs, whatever face was measured and with a pair's two barriers related by its measured gap, and were 0.45 eV off for electrons and 0.53 for holes (root mean square), with the largest misses on wide gaps. Their differences between two substrates under one metal beat predicting none, though for electrons only narrowly without the gaps of over 5 eV, but those between two metals on one substrate didn't: they were 0.44 eV off against 0.38, though 70% of those measured at 0.2 eV or more had the right sign. The works were compared with those of 62 pairs, mostly from liquid drops on ceramics or glass and then raised by 28% (the median by which the solid metals' calculated surface energies exceed their liquids' measured surface tensions), and were 0.76 J/m² too high on average, most of all on nitrides, SiC and diamond, and their differences were worse than predicting none (1.04 against 0.54 J/m²). The dipole is unchecked. Where two metals' barriers were calculated to differ by 0.65 eV or more, the measured difference was typically a third of that, so a ranking of metals is the calculation's, and may not hold in real contacts. The 25 electron barriers that were calculated at 0.6 eV or less, with 1.5 eV or more for holes, were 0.5 eV too low on average. About a fifth of the library was added after this comparison: most of its magnets, ordered alloys and semimetals, every crystal of over 24 atoms, and those with Pr, Nd or a noble gas. Eleven electron barriers with those metals, seven of them Cr's, were then 0.77 eV off, or 0.43 without Cr on BN, which was 2.2 eV too low. Three more were stopped unfinished.", "properties": {"electron barrier": {"bar": "missed, with an error in a change of substrate of 0.63 eV, against a bar of 0.40 and 1.31 for predicting no change", "least_change_taken_as_resolved": "0.65 eV"}, "hole barrier": {"bar": "missed, with an error in a change of substrate of 0.80 eV, against a bar of 0.40 and 1.71 for predicting no change", "least_change_taken_as_resolved": "0.8 eV"}}, "failed": {"a barrier's change between two metals on one substrate": "an error of 0.44 eV, against a bar of 0.40 and 0.38 for predicting no change", "work of separation": "an error in a change of 1.04 J/m², against a bar of 0.45 and 0.54 for predicting no change"}}, "known_limit": "Against measurements of liquid metals on crystals with a gap, this method's works of separation did worse than predicting no change. They are those of ideal, clean faces, and can be many times the measured ones, above all on diamond, SiC and nitrides. Our DFT code often warns that a k-mesh, which is shifted off Γ, lacks the crystal's symmetry. For 107 bulk crystals with that warning, the HSE06 gaps were within 0.1 eV of VASP's. Its effect on the slabs is untested.", "warnings": ["Nothing tests how far the two crystals would react in time, or whether this interface could be grown. Other faces, endings or oxygen contents can give very different values."], "caution": "Some of these results are doubtful; see the notes after them.", "substrate": {"formula": "AgScO2", "space_group": "R-3m", "lattice_lengths_A": [3.199, 3.199, 18.572], "face": "(0001)", "cells_in_the_ending": 2, "outer_planes_before_relaxing": "Ag, O₂ at 2.1 Å", "on_the_relaxed_bare_face": "each element's outermost atom lies at a depth of 0.0 Å for Ag, 1.4 Å for O and 2.4 Å for Sc", "hse06_gap_eV": 3.52, "r2scan_rvv10_gap_without_spin_orbit_coupling_eV": 2.52, "spin_orbit_coupling_included": true, "bare_ionisation_energy_eV": 4.56, "bare_electron_affinity_eV": 1.04}, "film": {"formula": "Ta2C", "space_group": "P-3m1", "lattice_lengths_A": [3.103, 3.103, 4.935], "face": "(01-11)", "cells_in_the_ending": 1, "outer_planes_before_relaxing": "TaC, Ta at 0.4 Å, TaC at 2.5 Å, Ta at 2.7 Å", "on_the_relaxed_bare_face": "each element's outermost atom lies at a depth of 0.0 Å for C and 0.1 Å for Ta", "note": "The lattice lengths are the unstrained crystal's, and the bare levels the strained film's.", "bare_work_function_eV": 4.56}, "fit": "2 cells of Ta₂C(01-11) on 4 of AgScO₂(0001), with [2-1-10] along [11-20], in 35.5 Å² and 78 atoms; the film is strained by +3.1% and −1.4% in the plane and −0.2% along its normal", "values": {"electron_barrier_eV": 2.86, "hole_barrier_eV": 0.66, "work_of_separation_J_per_m2": 2.56, "shortest_distance_across_A": 2.71, "interface_dipole_eV": 0.67}, "standard_errors": {}, "definitions": {"electron_barrier_eV": "The substrate's conduction edge less the Fermi level.", "hole_barrier_eV": "The Fermi level less the substrate's valence edge.", "work_of_separation_J_per_m2": "The energy to part the interface into two relaxed slabs, with the film still strained.", "shortest_distance_across_A": "The shortest distance between an atom of the substrate and one of the film.", "interface_dipole_eV": "How far joining raises the film's levels against the substrate's, from where a common vacuum level puts them."}, "search": ["the learned potential PET-MAD, with D3's dispersion, relaxed 32 placings, and has a work of separation of 2.61 J/m² for this one", "AgScO₂(0001) is made neutral by a partly filled outer plane, and ends, before relaxing and in 2 cells of its face, in Ag, O₂ at 2.1 Å", "Ta₂C ends, before relaxing and in one cell of its face, in TaC, Ta at 0.4 Å, TaC at 2.5 Å, Ta at 2.7 Å"], "other_endings": [], "bonding": "shortest distance across 2.71 Å (Ta–Ag, the film's atom first); contacts within 1.17 times their covalent radii and 0.7 Å of both atoms' shortest: Ta–Ag 16.9 per nm² at 2.71–2.87 Å", "structure": {"cell_A": [[-1.6, 2.771, 0.0], [-9.598, -5.541, 0.0], [0.0, 0.0, 43.2]], "symbols": "Ag O O Sc Sc O O Ag Ag O O Sc Sc O O Ag Ag O O Sc Sc O O Ag Ag O O Sc Sc O O Ag Ag O O Sc Sc O O Ag Ag O O Sc Sc O O Ag Ta C Ta Ta C Ta Ta C Ta Ta C Ta Ta C Ta Ta C Ta Ta C Ta Ta C Ta Ta C Ta Ta C Ta", "substrate_atoms": 48, "positions_from_the_learned_potential_A": [[-4.7, -0.86, 7.07], [-3.21, -0.0, 8.55], [-9.58, -5.53, 8.47], [-1.62, 0.92, 9.48], [-3.18, -1.83, 9.6], [-4.83, -0.94, 10.57], [-1.58, -0.91, 10.56], [-3.2, 1.85, 12.62], [-4.8, -0.92, 12.62], [-3.2, 1.85, 14.69], [-4.8, -0.92, 14.69], [-1.6, 2.77, 15.72], [-3.2, -0.0, 15.72], [-4.8, 0.92, 16.74], [-1.6, 0.92, 16.74], [-1.6, 0.92, 18.81], [-4.8, 0.92, 18.81], [-1.55, 0.94, 20.84], [-4.81, 0.9, 20.88], [-4.77, -0.92, 21.99], [-3.18, 1.83, 21.79], [-3.13, 0.01, 22.88], [-6.43, -0.02, 22.94], [-1.61, 0.24, 24.56], [-9.5, -3.63, 7.07], [-8.01, -2.77, 8.55], [-4.79, -2.76, 8.47], [-6.42, -1.85, 9.48], [-7.98, -4.6, 9.6], [-9.63, -3.71, 10.57], [-6.38, -3.68, 10.56], [-8.0, -0.92, 12.62], [-9.6, -3.69, 12.62], [-8.0, -0.92, 14.69], [-9.6, -3.69, 14.69], [-6.4, -0.0, 15.72], [-8.0, -2.77, 15.72], [-9.6, -1.85, 16.74], [-6.4, -1.85, 16.74], [-6.4, -1.85, 18.81], [-9.6, -1.85, 18.81], [-6.36, -1.81, 20.84], [-8.03, -4.61, 20.88], [-9.59, -3.67, 21.99], [-6.41, -3.67, 21.79], [-7.96, -2.72, 22.88], [-0.04, -0.01, 22.94], [-6.99, -1.53, 24.56], [-4.67, -1.8, 36.09], [-8.24, -3.85, 36.13], [-7.76, -1.73, 35.81], [-8.38, -3.94, 33.84], [-7.88, -1.8, 33.71], [-5.77, -2.43, 33.52], [-8.09, -1.93, 31.55], [-5.99, -2.55, 31.35], [-5.49, -0.4, 31.15], [-6.21, -2.67, 29.18], [-5.71, -0.52, 28.99], [-9.18, -2.56, 28.83], [-5.87, -0.59, 26.87], [-3.82, -1.25, 26.58], [-7.33, -3.38, 26.51], [-10.27, -3.18, 36.09], [-4.24, 0.3, 36.13], [-2.16, -0.34, 35.81], [-4.38, 0.22, 33.84], [-2.28, -0.41, 33.71], [-1.78, 1.73, 33.52], [-2.5, -0.55, 31.55], [-1.99, 1.6, 31.35], [-9.49, -4.56, 31.15], [-2.2, 1.47, 29.18], [-9.7, -4.7, 28.99], [-3.6, -1.14, 28.83], [-9.83, -4.8, 26.87], [-9.38, -2.7, 26.58], [-3.38, 0.87, 26.52]], "relaxed_positions_A": [[-4.7, -0.86, 7.07], [-3.21, -0.0, 8.55], [-9.58, -5.53, 8.47], [-1.62, 0.92, 9.48], [-3.18, -1.83, 9.6], [-4.83, -0.94, 10.57], [-1.58, -0.91, 10.56], [-3.2, 1.85, 12.62], [-4.8, -0.92, 12.62], [-3.2, 1.85, 14.69], [-4.8, -0.92, 14.69], [-1.6, 2.77, 15.72], [-3.2, 0.0, 15.72], [-4.8, 0.92, 16.74], [-1.6, 0.92, 16.74], [-1.6, 0.92, 18.81], [-4.8, 0.92, 18.81], [-1.54, 0.94, 20.86], [-4.82, 0.89, 20.9], [-4.77, -0.93, 22.02], [-3.18, 1.83, 21.77], [-3.12, 0.02, 22.91], [-6.44, -0.03, 22.98], [-1.61, 0.21, 24.56], [-9.5, -3.63, 7.07], [-8.01, -2.77, 8.55], [-4.79, -2.76, 8.47], [-6.42, -1.85, 9.48], [-7.98, -4.6, 9.6], [-9.63, -3.71, 10.57], [-6.38, -3.68, 10.56], [-8.0, -0.92, 12.62], [-9.6, -3.69, 12.62], [-8.0, -0.92, 14.69], [-9.6, -3.69, 14.69], [-6.4, 0.0, 15.72], [-8.0, -2.77, 15.72], [-9.6, -1.85, 16.74], [-6.4, -1.85, 16.74], [-6.4, -1.85, 18.81], [-9.6, -1.85, 18.81], [-6.35, -1.8, 20.86], [-8.04, -4.62, 20.9], [-9.58, -3.67, 22.02], [-6.41, -3.67, 21.77], [-7.94, -2.71, 22.91], [-0.05, -0.02, 22.98], [-7.02, -1.51, 24.56], [-4.66, -1.79, 36.09], [-8.22, -3.84, 36.12], [-7.74, -1.72, 35.81], [-8.37, -3.93, 33.84], [-7.86, -1.79, 33.71], [-5.76, -2.42, 33.51], [-8.08, -1.92, 31.55], [-5.97, -2.54, 31.34], [-5.47, -0.39, 31.14], [-6.21, -2.67, 29.18], [-5.7, -0.51, 28.99], [-9.17, -2.56, 28.83], [-5.89, -0.59, 26.87], [-3.85, -1.26, 26.58], [-7.34, -3.39, 26.49], [-10.26, -3.17, 36.09], [-4.22, 0.31, 36.12], [-2.14, -0.33, 35.81], [-4.37, 0.23, 33.84], [-2.26, -0.4, 33.71], [-1.76, 1.74, 33.51], [-2.48, -0.53, 31.55], [-1.98, 1.62, 31.34], [-9.47, -4.55, 31.14], [-2.21, 1.48, 29.18], [-9.69, -4.7, 28.99], [-3.59, -1.13, 28.83], [-9.84, -4.82, 26.87], [-9.41, -2.72, 26.58], [-3.4, 0.86, 26.49]], "largest_force_eV_per_A": 0.04}, "notes_on_the_results": {"warnings": ["Alone, the slab of AgScO₂ has states deep in its gap, as a face that isn't fully reconstructed does. Its bare levels, the dipole and the work may therefore be far from a real surface's, and so may the line-up where the crystals hardly bond.", "The joined cell has rearranged, moving an atom of Ag in AgScO₂ by 1.7 Å, and another search could end elsewhere.", "Alone, the slab of AgScO₂ has rearranged, moving an atom of Ag by 1.8 Å. Its bare levels are that slab's, and the work is measured against it."]}, "run_times": ["structure search with the learned potential PET-MAD and D3 (78 atoms): 198 s on 16 vCPUs (AMD EPYC).", "r²SCAN+rVV10 potentials and edges of a bulk crystal in our DFT code (4 atoms): 5 s on 16 vCPUs (AMD EPYC).", "HSE06 band edges of a bulk crystal in our DFT code (4 atoms): 9 s on 16 vCPUs (AMD EPYC).", "r²SCAN+rVV10 relaxation of a slab in our DFT code, 3 runs (30 to 78 atoms): 44 to 181 s each on 16 vCPUs (Intel Xeon).", "r²SCAN+rVV10 single point of a slab in our DFT code, 3 runs (30 to 78 atoms): 37 to 302 s each on 16 vCPUs (Intel Xeon)."]}